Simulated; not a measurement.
{"series": "Adsorption of HCl on amorphous Al₂O₃, beyond DFT", "what_changes": "how the surface is ended", "about": "These values are gathered from the members' own records, and the series may have further members that aren't given here. A pair of members is compared in the methods that have both. The methods disagree on it if two put it in opposite orders, each by more than any stated margin, and it's otherwise too close to tell if one is within that margin. Signs are counted likewise. A percentage is null where the mean size is within the margin. Agreement between methods doesn't show that they're right.", "quantities": [{"quantity": "adsorption energy, in eV", "methods_and_checks": ["Plane-wave PAW DFT, with one adsorbate in a periodic slab's cell. A learned potential proposed the poses, r²SCAN+rVV10 relaxed the best, and the other functionals took its lowest structure, which they relaxed again on metals and left as it was elsewhere, so another form may be lower in them. Each value is for the lowest structure found in which the adsorbate stays whole, counted from the clean slab and the free adsorbate, and is negative for binding. A member that reacted in every start, or in effect in its lowest structure, is missing. Reactions weren't searched for and no barrier was calculated, so a member with no remark on a lower product may be only metastable too. Members can also differ in their cell, as each one's coverage shows, and unlike surfaces in their slab's thickness and in how fully they're ended. The methods beyond DFT are single points on r²SCAN+rVV10's structures. The RPA takes the whole slab and PBEsol's orbitals, and rSE adds renormalised single excitations. A CCSD(T)-corrected value is RPA+rSE's on the slab, or failing that r²SCAN+rVV10's, plus CCSD(T)'s difference from it on a capped cluster."], "members": [{"member": "amorphous Al₂O₃ with 7.2 F per nm²", "note": "0.9 per nm²; Cl bonded to the surface's Al at 2.48 Å, hydrogen-bonded, with 1 Al–F bond of the slab opened; counted from a metastable form of the clean slab; in r²SCAN+rVV10 its class is unchecked against measurements; in RPA+rSE its class is unchecked against measurements", "RPA+rSE": -0.59, "RPA": -0.46, "r²SCAN+rVV10": -0.68, "rev-vdW-DF2": -0.62, "RPBE-D3": -0.59, "HSE06-D3": -0.66, "ωB97M-V": -0.59}, {"member": "amorphous Al₂O₃ with 7.2 OH per nm²", "note": "0.9 per nm²; hydrogen-bonded; counted from a metastable form of the clean slab; the search also met a lower product of a reaction, at -1.43 eV in r²SCAN+rVV10; in r²SCAN+rVV10 its class is unchecked against measurements; in RPA+rSE its class is unchecked against measurements", "RPA+rSE": -0.45, "RPA": -0.33, "r²SCAN+rVV10": -0.53, "rev-vdW-DF2": -0.48, "RPBE-D3": -0.5, "HSE06-D3": -0.53, "ωB97M-V": -0.47}], "agreement": {"margin": 0.05, "all methods": {"on_each_member's_sign": {"agree": 2, "disagree": 0}, "on_each_pair's_order": {"agree": 1, "disagree": 0}}, "RPA against RPA+rSE": {"on_each_member's_sign": {"agree": 2, "disagree": 0}, "on_each_pair's_order": {"agree": 1, "disagree": 0}, "mean_difference": 0.125, "mean_absolute_difference_as_percent_of_the_mean_size": 24.0, "mean_absolute_difference_in_changes_between_members_as_percent_of_their_mean_size": 7.1}, "r²SCAN+rVV10 against RPA+rSE": {"on_each_member's_sign": {"agree": 2, "disagree": 0}, "on_each_pair's_order": {"agree": 1, "disagree": 0}, "mean_difference": -0.085, "mean_absolute_difference_as_percent_of_the_mean_size": 16.3, "mean_absolute_difference_in_changes_between_members_as_percent_of_their_mean_size": 7.1}, "rev-vdW-DF2 against RPA+rSE": {"on_each_member's_sign": {"agree": 2, "disagree": 0}, "on_each_pair's_order": {"agree": 1, "disagree": 0}, "mean_difference": -0.03, "mean_absolute_difference_as_percent_of_the_mean_size": 5.8, "mean_absolute_difference_in_changes_between_members_as_percent_of_their_mean_size": 0.0}, "RPBE-D3 against RPA+rSE": {"on_each_member's_sign": {"agree": 2, "disagree": 0}, "on_each_pair's_order": {"agree": 1, "disagree": 0}, "mean_difference": -0.025, "mean_absolute_difference_as_percent_of_the_mean_size": 4.8, "mean_absolute_difference_in_changes_between_members_as_percent_of_their_mean_size": 35.7}, "HSE06-D3 against RPA+rSE": {"on_each_member's_sign": {"agree": 2, "disagree": 0}, "on_each_pair's_order": {"agree": 1, "disagree": 0}, "mean_difference": -0.075, "mean_absolute_difference_as_percent_of_the_mean_size": 14.4, "mean_absolute_difference_in_changes_between_members_as_percent_of_their_mean_size": 7.1}, "ωB97M-V against RPA+rSE": {"on_each_member's_sign": {"agree": 2, "disagree": 0}, "on_each_pair's_order": {"agree": 1, "disagree": 0}, "mean_difference": -0.01, "mean_absolute_difference_as_percent_of_the_mean_size": 1.9, "mean_absolute_difference_in_changes_between_members_as_percent_of_their_mean_size": 14.3}}}]}